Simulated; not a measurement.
{"film": "amorphous In–Ga–Zn oxide (In:Ga:Zn = 2:1:2)", "defect": "one added F", "method": "Plane-wave PAW DFT in our DFT code, at the one k-point (¼, ¼, ¼) and at the film's own fixed lattice. r²SCAN found the structures, with the middle of a smooth cutoff at 330 eV in the searches and then at 540 eV. HSE06, DD-PBE0 and HISS are single points at those structures, at 510 eV. DD-PBE0 has 1/ε∞ = 0.265 of exact exchange, by the film's calculated ε∞, and HISS is a double range-separated hybrid. An even number of electrons was relaxed without spin, and then tested for a lower magnetic state in r²SCAN, but not in the hybrids. \"HSE06, relaxed\" is no single point, but has each structure converged again in HSE06. At each charge DFT relaxed starting structures about the site. Where a first round of those gave a form of the wanted sort, with an even number of electrons, a learned potential proposed more. The lowest form of that sort was taken, which needn't be the lowest in the cell. Where hops were searched, it then settled, step by step, into any lower minimum that it reaches with its charge kept, either over less than 0.2 eV or, if that minimum is no hop away, by a way no higher than its lowest hop. The film wasn't annealed about it. Only the ion F⁻ was searched, between the film's atoms or in the place of an O that it pushes out. The first starts lay within about 3.5 Å of the chosen O, and were followed wherever they relaxed to. A hop moves the defect by over 1.5 Å, or changes which anions are bonded to each other. It keeps its charge all the way, and in r²SCAN has a barrier back of at least 0.15 eV. Ways on which the charge leaves for a band weren't aimed at, and don't count. A move of under 2.5 Å counts only if the ion both loses a metal and gains one. Changing places with an O was hardly searched. A hop may only cross the void that it's in, and leaving that can take several times as much, so the lowest doesn't show how mobile it is. A hop's barrier is r²SCAN's highest saddle over the start, with no zero-point energy or correction for images. Where it has several, those within 0.1 eV of that one were tested too, and some lower ones, as where its prefactor is large. Its rate adds the waiting time over any of them that lengthens the wait by a quarter or more in some method. An untested one may still be the slowest. A rate is along that one way, and counts no time in any minimum but the start. A hop's end may fall further. A single hop may be undone, so these aren't the activation energies of diffusion. Rates are from harmonic transition-state theory with quantum modes and no thermal expansion, times Skodje and Truhlar's tunnelling factor for a parabolic barrier. A prefactor is one saddle's rate divided by exp(−barrier/kT), so it includes the zero-point energy, which the barrier leaves out. Every method's rate has r²SCAN's prefactor, in which any other mode within 15 cm⁻¹ of zero counts as 15. A hop is a site's lowest of its sort in r²SCAN, even where the defect would sooner ionise. A site has no value where none of that sort was converged, and may have none where its search suggests a lower one, so those that have one needn't be typical. Nor has it one in a method in which the hop is shallow, with a filled level at its start or a counted saddle over the conduction edge or within 0.3 eV of it. Of a site's hops that end with the same sort of bonds among anions, only the lowest counts, and none does where a lower way was left unjoined. Two sites that lead to one form and hop count once. Each quantity is over the sites that have it in all the methods shown, if there are at least four, and a method that lacks over a fifth of its sites isn't shown. Any groups are by the metals about the defect's anion at the start.", "film's_making": "The film is modelled by 7 cubic, periodic and stoichiometric cells of 161 atoms, with no surface and no hydrogen of their own. A learned potential cooled each from a melt, at 10 K/ps from 1,900 to 700 K, at no pressure. 1 more of this film's cells was dropped for beginning to crystallise. r²SCAN relaxed the cells to zero pressure, though a cube keeps a shear stress of about 1 GPa, and aged them: it put a vacancy (neutral, and +2) or a proton at each O, or a hydride beside each metal atom, relaxed, undid that and relaxed again, and kept any form that was over 0.04 eV lower with no O–O or metal–metal bond. A wider search can still find lower ones. A sputtered or ALD film isn't made so, and its structure may differ.", "known_errors": {"hops": "At 14 sites of seven such defects in two compositions, r²SCAN's search was repeated with about twice the starts and paths. Two, of F and Cl in an O's place, found lower starts and hadn't ended. Of the others' 14 lowest barriers, eight stayed within 0.05 eV, and six fell, by 3 to 23%, so a lower hop is often missed. Converged again in cells four times as large, in r²SCAN at the lower cutoff, 13 barriers moved by 0.06 eV (root mean square; 4% of their mean), and one of them by about 20%. Another, which moves 26 atoms, didn't converge there. At the same structures, 94 r²SCAN barriers, none of them O₂'s, differed in VASP by 0.05 eV (root mean square; 4% of their mean), and the oxide ion's by 9%. Against the RPA at the same structures, 131 barriers of F, Cl, N₂ and the oxide ion differed by 8% in r²SCAN, 4% in HSE06, 5% in DD-PBE0 and 14% in HISS (root mean squares, over their mean of 1.3 eV). These defects' prefactors weren't tested, and nor was the harmonic approximation."}, "lab_check": {"hops": "We know of no measured barrier or rate that is surely this defect's, so these values are unchecked."}, "density_g/cm³": 6.03, "sites": "14 in 7 cells, each an O that was chosen at random, apart from its cell's others", "of_which_are_in_a_lower_form_of_their_cell,_to_which_the_defect_led,_and_needn't_be_typical": 1, "sites_at_which_a_hop_was_found,_by_charge": {"−1": 14}, "the barrier of the lowest hop found at charge −1 (F moves to another place), in eV": {"sites": 12, "mean": {"r²SCAN": 0.74, "HSE06": 0.73, "DD-PBE0": 0.73, "HISS": 0.75, "HSE06, relaxed": 0.73}, "standard_deviation": {"r²SCAN": 0.35, "HSE06": 0.37, "DD-PBE0": 0.38, "HISS": 0.44, "HSE06, relaxed": 0.37}, "least": {"r²SCAN": 0.29, "HSE06": 0.28, "DD-PBE0": 0.28, "HISS": 0.2, "HSE06, relaxed": 0.29}, "most": {"r²SCAN": 1.53, "HSE06": 1.47, "DD-PBE0": 1.47, "HISS": 1.47, "HSE06, relaxed": 1.47}, "HSE06's_mean_by_the_metals": {"In2Zn": "0.85 at 4 sites", "InZn2": "0.73 at 4 sites"}}, "log10 of the rate per second of the lowest hop found at charge −1 (F moves to another place), at 100 °C": {"sites": 12, "mean": {"r²SCAN": 3.0, "HSE06": 3.2, "DD-PBE0": 3.1, "HISS": 2.9, "HSE06, relaxed": 3.1}, "standard_deviation": {"r²SCAN": 4.6, "HSE06": 4.7, "DD-PBE0": 4.8, "HISS": 5.4, "HSE06, relaxed": 4.7}}, "log10 of the rate per second of the lowest hop found at charge −1 (F moves to another place), at 250 °C": {"sites": 12, "mean": {"r²SCAN": 5.9, "HSE06": 6.0, "DD-PBE0": 6.0, "HISS": 5.8, "HSE06, relaxed": 6.0}, "standard_deviation": {"r²SCAN": 3.3, "HSE06": 3.3, "DD-PBE0": 3.3, "HISS": 3.8, "HSE06, relaxed": 3.3}}, "log10 of the rate per second of the lowest hop found at charge −1 (F moves to another place), at 400 °C": {"sites": 12, "mean": {"r²SCAN": 7.5, "HSE06": 7.6, "DD-PBE0": 7.5, "HISS": 7.4, "HSE06, relaxed": 7.6}, "standard_deviation": {"r²SCAN": 2.6, "HSE06": 2.6, "DD-PBE0": 2.6, "HISS": 2.9, "HSE06, relaxed": 2.6}}}